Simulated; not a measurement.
{"series": "Diffusion of Ta in place of Si, with one Si vacancy, along grain boundaries of CoSi2 (fluorite)", "what_changes": "the boundary", "about": "These values are gathered from the members' own records, and the series may have further members that aren't given here. A pair of members is compared in the methods that have both. The methods disagree on it if two put it in opposite orders, each by more than any stated margin, and it's otherwise too close to tell if one is within that margin. Signs are counted likewise. A percentage is null where the mean size is within the margin. Agreement between methods doesn't show that they're right.", "quantities": [{"quantity": "migration barrier in the easiest direction, in eV", "methods_and_checks": ["r²SCAN forms and saddles in the DFT code, from a learned potential's search, with the other methods as single points on those structures, scaled to their own lattices. They're at 0 K, with one defect in a small periodic cell. Each migration barrier counts from the lowest state in its own cell, so a boundary that binds the mover can have a higher one than the crystal and still carry more. A migration barrier leaves out the cost of forming the defect. Antisites weren't sought beside a guest, while one of the host's own defects stands for any small group that was found with that atom less or more. Too few measurements could be compared to pass or fail our migration barriers in conducting compounds. The mean error of r²SCAN was 1.56 eV for 3 loosely measured activation energies of guests in films of TiN (205% of their size, with all of ours too high). Such measurements disagree widely, and a film may have open gaps between its grains. "], "members": [{"member": "Σ11 (113)[1-10] symmetric tilt boundary", "note": "At the boundary a lone Si vacancy's lowest form has antisites in r²SCAN. Those weren't sought systematically beside the guest, so the pair may be only metastable, and its values don't compare with that vacancy's.", "r²SCAN": 3.35, "PBEsol": 3.11, "RPBE": 2.86}, {"member": "Σ5 (310)[001] symmetric tilt boundary", "note": "For Ta in place of Si, with one Si vacancy, at the boundary: its route along [001] passes a form with an atom on another element's site, and such routes weren't sought systematically. At the boundary a lone Si vacancy's lowest form has antisites in r²SCAN. Those weren't sought systematically beside the guest, so the pair may be only metastable, and its values don't compare with that vacancy's.", "r²SCAN": 2.63, "PBEsol": 2.47, "RPBE": 2.4}], "agreement": {"margin": 0.05, "all methods": {"on_each_member's_sign": {"agree": 2, "disagree": 0}, "on_each_pair's_order": {"agree": 1, "disagree": 0}}, "PBEsol against r²SCAN": {"on_each_member's_sign": {"agree": 2, "disagree": 0}, "on_each_pair's_order": {"agree": 1, "disagree": 0}, "mean_difference": -0.2, "mean_absolute_difference_as_percent_of_the_mean_size": 6.7, "mean_absolute_difference_in_changes_between_members_as_percent_of_their_mean_size": 11.1}, "RPBE against r²SCAN": {"on_each_member's_sign": {"agree": 2, "disagree": 0}, "on_each_pair's_order": {"agree": 1, "disagree": 0}, "mean_difference": -0.36, "mean_absolute_difference_as_percent_of_the_mean_size": 12.0, "mean_absolute_difference_in_changes_between_members_as_percent_of_their_mean_size": 36.1}}}, {"quantity": "segregation energy of the lowest state, in eV (negative where it's bound)", "methods_and_checks": ["r²SCAN forms and saddles in the DFT code, from a learned potential's search, with the other methods as single points on those structures, scaled to their own lattices. They're at 0 K, with one defect in a small periodic cell. Each migration barrier counts from the lowest state in its own cell, so a boundary that binds the mover can have a higher one than the crystal and still carry more. A migration barrier leaves out the cost of forming the defect. Antisites weren't sought beside a guest, while one of the host's own defects stands for any small group that was found with that atom less or more. Too few measurements could be compared to pass or fail our migration barriers in conducting compounds. The mean error of r²SCAN was 1.56 eV for 3 loosely measured activation energies of guests in films of TiN (205% of their size, with all of ours too high). Such measurements disagree widely, and a film may have open gaps between its grains. "], "members": [{"member": "Σ11 (113)[1-10] symmetric tilt boundary", "note": "At the boundary a lone Si vacancy's lowest form has antisites in r²SCAN. Those weren't sought systematically beside the guest, so the pair may be only metastable, and its values don't compare with that vacancy's.", "r²SCAN": -3.04, "PBEsol": -3.0, "RPBE": -2.52}, {"member": "Σ5 (310)[001] symmetric tilt boundary", "note": "For Ta in place of Si, with one Si vacancy, at the boundary: its route along [001] passes a form with an atom on another element's site, and such routes weren't sought systematically. At the boundary a lone Si vacancy's lowest form has antisites in r²SCAN. Those weren't sought systematically beside the guest, so the pair may be only metastable, and its values don't compare with that vacancy's.", "r²SCAN": -2.5, "PBEsol": -2.31, "RPBE": -2.01}], "agreement": {"margin": 0.05, "all methods": {"on_each_member's_sign": {"agree": 2, "disagree": 0}, "on_each_pair's_order": {"agree": 1, "disagree": 0}}, "PBEsol against r²SCAN": {"on_each_member's_sign": {"agree": 2, "disagree": 0}, "on_each_pair's_order": {"agree": 1, "disagree": 0}, "mean_difference": 0.115, "mean_absolute_difference_as_percent_of_the_mean_size": 4.2, "mean_absolute_difference_in_changes_between_members_as_percent_of_their_mean_size": 27.8}, "RPBE against r²SCAN": {"on_each_member's_sign": {"agree": 2, "disagree": 0}, "on_each_pair's_order": {"agree": 1, "disagree": 0}, "mean_difference": 0.505, "mean_absolute_difference_as_percent_of_the_mean_size": 18.2, "mean_absolute_difference_in_changes_between_members_as_percent_of_their_mean_size": 5.6}}}, {"quantity": "migration barrier in the easiest direction less the perfect crystal's, in eV", "methods_and_checks": ["r²SCAN forms and saddles in the DFT code, from a learned potential's search, with the other methods as single points on those structures, scaled to their own lattices. They're at 0 K, with one defect in a small periodic cell. Each migration barrier counts from the lowest state in its own cell, so a boundary that binds the mover can have a higher one than the crystal and still carry more. A migration barrier leaves out the cost of forming the defect. Antisites weren't sought beside a guest, while one of the host's own defects stands for any small group that was found with that atom less or more. Too few measurements could be compared to pass or fail our migration barriers in conducting compounds. The mean error of r²SCAN was 1.56 eV for 3 loosely measured activation energies of guests in films of TiN (205% of their size, with all of ours too high). Such measurements disagree widely, and a film may have open gaps between its grains. "], "members": [{"member": "Σ11 (113)[1-10] symmetric tilt boundary", "note": "At the boundary a lone Si vacancy's lowest form has antisites in r²SCAN. Those weren't sought systematically beside the guest, so the pair may be only metastable, and its values don't compare with that vacancy's.", "r²SCAN": 1.17, "PBEsol": 1.12, "RPBE": 0.93}, {"member": "Σ5 (310)[001] symmetric tilt boundary", "note": "For Ta in place of Si, with one Si vacancy, at the boundary: its route along [001] passes a form with an atom on another element's site, and such routes weren't sought systematically. At the boundary a lone Si vacancy's lowest form has antisites in r²SCAN. Those weren't sought systematically beside the guest, so the pair may be only metastable, and its values don't compare with that vacancy's.", "r²SCAN": 0.45, "PBEsol": 0.47, "RPBE": 0.47}], "agreement": {"margin": 0.05, "all methods": {"on_each_member's_sign": {"agree": 2, "disagree": 0}, "on_each_pair's_order": {"agree": 1, "disagree": 0}}, "PBEsol against r²SCAN": {"on_each_member's_sign": {"agree": 2, "disagree": 0}, "on_each_pair's_order": {"agree": 1, "disagree": 0}, "mean_difference": -0.015, "mean_absolute_difference_as_percent_of_the_mean_size": 4.3, "mean_absolute_difference_in_changes_between_members_as_percent_of_their_mean_size": 9.7}, "RPBE against r²SCAN": {"on_each_member's_sign": {"agree": 2, "disagree": 0}, "on_each_pair's_order": {"agree": 1, "disagree": 0}, "mean_difference": -0.11, "mean_absolute_difference_as_percent_of_the_mean_size": 16.0, "mean_absolute_difference_in_changes_between_members_as_percent_of_their_mean_size": 36.1}}}, {"quantity": "activation energy of that mover's dilute flux in the easiest direction less the perfect crystal's, in eV (with the segregation energy counted)", "methods_and_checks": ["r²SCAN forms and saddles in the DFT code, from a learned potential's search, with the other methods as single points on those structures, scaled to their own lattices. They're at 0 K, with one defect in a small periodic cell. Each migration barrier counts from the lowest state in its own cell, so a boundary that binds the mover can have a higher one than the crystal and still carry more. A migration barrier leaves out the cost of forming the defect. Antisites weren't sought beside a guest, while one of the host's own defects stands for any small group that was found with that atom less or more. Too few measurements could be compared to pass or fail our migration barriers in conducting compounds. The mean error of r²SCAN was 1.56 eV for 3 loosely measured activation energies of guests in films of TiN (205% of their size, with all of ours too high). Such measurements disagree widely, and a film may have open gaps between its grains. "], "members": [{"member": "Σ11 (113)[1-10] symmetric tilt boundary", "note": "At the boundary a lone Si vacancy's lowest form has antisites in r²SCAN. Those weren't sought systematically beside the guest, so the pair may be only metastable, and its values don't compare with that vacancy's.", "r²SCAN": -1.87, "PBEsol": -1.88, "RPBE": -1.59}, {"member": "Σ5 (310)[001] symmetric tilt boundary", "note": "For Ta in place of Si, with one Si vacancy, at the boundary: its route along [001] passes a form with an atom on another element's site, and such routes weren't sought systematically. At the boundary a lone Si vacancy's lowest form has antisites in r²SCAN. Those weren't sought systematically beside the guest, so the pair may be only metastable, and its values don't compare with that vacancy's.", "r²SCAN": -2.05, "PBEsol": -1.84, "RPBE": -1.53}], "agreement": {"margin": 0.05, "all methods": {"on_each_member's_sign": {"agree": 2, "disagree": 0}, "on_each_pair's_order": {"agree": 0, "disagree": 1}}, "PBEsol against r²SCAN": {"on_each_member's_sign": {"agree": 2, "disagree": 0}, "on_each_pair's_order": {"agree": 0, "disagree": 0, "too_close_to_tell": 1}, "mean_difference": 0.1, "mean_absolute_difference_as_percent_of_the_mean_size": 5.6, "mean_absolute_difference_in_changes_between_members_as_percent_of_their_mean_size": 122.2}, "RPBE against r²SCAN": {"on_each_member's_sign": {"agree": 2, "disagree": 0}, "on_each_pair's_order": {"agree": 0, "disagree": 1}, "mean_difference": 0.4, "mean_absolute_difference_as_percent_of_the_mean_size": 20.4, "mean_absolute_difference_in_changes_between_members_as_percent_of_their_mean_size": 133.3}}}]}